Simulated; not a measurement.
{"formula": "Ba6Ti5S15F", "space_group": "C222_1", "property": "magnetic ground state among collinear orders", "method": {"name": "r²SCAN", "program": "dft", "known_error": "On insulators without a U in our tests, it told rightly whether a magnet has a net moment or is an antiferromagnet in 124 of 135, missed measured ordered moments by 0.4 μB on average, and gave an order to 9 of 22 that really have none. Its competing phases and elements may have used any of our builds. Put on one zero, their energies agreed within 0.13 meV per atom in nine of ten, but about one magnetic run in fifty ended in another state."}, "notes": ["The moments are spins alone, and a site's is that within a sphere whose radius is about 0.4 of its atom's shortest bond.", "A label such as Ti1 counts that element's sites, in the structure's order."], "caution": "Some of these results are doubtful; see the notes after them.", "values": {"magnetic_order": "antiferromagnetic", "kind_of_order_is_decided_in_this_method": true, "net_moment_μB_per_formula_unit": 0.0, "site_moments_μB": {"Ti1": [0.3, -0.3], "Ti2": [0.17, -0.17]}, "list_of_orders": [{"order": "the ground state's order (spins opposed in all of the Ti1–Ti1 pairs at 6.76 Å, half of the Ti2–Ti2 pairs at 6.91 Å and none at 8.05 Å)", "energy_meV_per_magnetic_atom": -4.5}, {"order": "spins opposed in all of the Ti1–Ti1 pairs at 6.76 Å, half of the Ti2–Ti2 pairs at 6.91 Å and all at 8.05 Å", "energy_meV_per_magnetic_atom": -4.4}, {"order": "spins opposed in none of the Ti1–Ti1 pairs at 6.76 Å, all of the Ti2–Ti2 pairs at 6.91 Å and all at 8.05 Å", "energy_meV_per_magnetic_atom": -2.9}, {"order": "parallel spins", "energy_meV_per_magnetic_atom": 0}]}, "structure": {"cell": {"a": 6.759, "b": 15.711, "c": 23.893}, "sites": [["Ba", "8c", 0.1996, 0.1454, 0.0175], ["Ba", "8c", 0.2023, 0.3895, 0.8355], ["Ba", "8c", 0.2085, 0.0964, 0.8223], ["Ti", "4a", 0.6978, 0, 0], ["Ti", "8c", 0.2073, 0.3811, 0.0922], ["Ti", "8c", 0.2125, 0.2461, 0.1868], ["S", "4b", 0, 0.7578, 0.25], ["S", "8c", 0.0354, 0.2634, 0.3832], ["S", "8c", 0.0481, 0.0132, 0.5735], ["S", "8c", 0.0497, 0.4849, 0.4266], ["S", "8c", 0.0601, 0.2361, 0.6104], ["S", "8c", 0.2054, 0.1028, 0.197], ["S", "8c", 0.1995, 0.3456, 0.9932], ["S", "8c", 0.2065, 0.4128, 0.1918], ["F", "4b", 0, 0.2607, 0.25]], "relaxed_in": "r²SCAN", "starting_structure": "a guess, made by putting other elements into another crystal's structure, and relaxing or resizing it with learned potentials"}, "ground_state": {"method": "r²SCAN", "program": "dft", "energy_above_hull_meV_per_atom": 0}, "notes_on_the_results": {"notes": ["By their coarse meshes of k-points, the list's energies can be several meV off.", "Spins are parallel out to 5.77 Å, and opposed in all of the Ti1–Ti1 pairs at 6.76 Å and in all of the Ti2–Ti2 pairs at 6.76 Å.", "This is the lowest state found from 18 collinear starts. The list's distances and energies, per magnetic atom, are from rougher runs with fewer k-points, on the structure relaxed from parallel spins. With the full k-points, and relaxed only where that promised a gain, this state lies 4.5 meV per magnetic atom below parallel spins. Relaxing this order promised next to no gain, so its structure is the one to which the parallel start relaxed. The list leaves out further states, from −2.4 up. In the list, the state at 0 is a metal. The atoms that count as magnetic here are 3/5 of the Ti.", "In r²SCAN, a gap as narrow as this crystal's is often half the real one, or less."]}}